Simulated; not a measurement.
{"material": "P2₁/c Pb₂O₃(100) on Pnma YScO₃(001)", "family": "junctions of semiconductors and insulators", "design": {"substrate": "YScO3", "film": "Pb2O3", "fit": 1}, "method": "One abrupt interface between two stoichiometric slabs in vacuum, at 0 K, with the film strained to the substrate. Indices are on the axes of each space group's standard setting. Each crystal was relaxed beforehand in r²SCAN+rVV10 in VASP. The learned potential PET-MAD ranked its faces and endings, and with D3 chose the arrangement, and but for magnetic metals and some other magnets set the film's thinning and inner displacements and each slab's far face, which DFT holds as they are. r²SCAN+rVV10 in our DFT code (PAW, 480 eV, dipole correction) relaxed up to 6 Å on each side of the interface, and the same atoms of each slab alone, for up to three pairs of endings. The values are those of the pair with the highest work of separation less the cost of its two cuts, which is the potential's less what the bare slabs gain in DFT. Band edges are those of the unstrained bulk crystals in HSE06, plus any spin–orbit shift from r²SCAN in VASP, lined up by the atoms' potentials in each slab's middle, and followed to the interface along any field there.", "check_against_measurements": {"summary": "The valence offsets were compared with published measurements on 103 pairs, whatever face was measured, and the conduction offsets on 40, many of them derived from measured gaps. They were 0.91 and 0.93 eV off (root mean square). Half of the valence offsets were within 0.38 eV, but 19 missed by over 1 eV, and the worst by 3.9 eV. Sorted afterwards, those with a face that is said to be made neutral by a partly filled plane, or with a warning of a field, did no better than predicting no change, and those with a gap of over 6 eV were about 1.2 eV off. The work and the dipole are unchecked. About a fifth of the library was added after this comparison: most of its magnets, ordered alloys and semimetals, every crystal of over 24 atoms, and those with Pr, Nd or a noble gas.", "properties": {"valence offset": {"bar": "missed, with a mean error in a change of 0.92 eV, against a bar of 0.35 and 1.76 for predicting no change", "least_change_taken_as_resolved": "0.95 eV"}, "conduction offset": {"bar": "missed, with a mean error in a change of 0.70 eV, against a bar of 0.35 and 1.42 for predicting no change", "least_change_taken_as_resolved": "0.95 eV"}}}, "warnings": ["Nothing tests how far the two crystals would react in time, or whether this interface could be grown. Other faces, endings or oxygen contents can give very different values."], "substrate": {"formula": "YScO3", "space_group": "Pnma", "lattice_lengths_A": [5.715, 7.888, 5.417], "face": "(001)", "cells_in_the_ending": 1, "outer_planes_before_relaxing": "O₂, O at 0.3 Å, Y₂Sc₂ at 1.0 Å, O at 1.7 Å", "on_the_relaxed_bare_face": "each element's outermost atom lies at a depth of 0.0 Å for O, 0.7 Å for Y and 0.8 Å for Sc", "hse06_gap_eV": 6.3, "r2scan_rvv10_gap_without_spin_orbit_coupling_eV": 5.03, "spin_orbit_coupling_included": true, "bare_ionisation_energy_eV": 6.72, "bare_electron_affinity_eV": 0.42}, "film": {"formula": "Pb2O3", "space_group": "P2_1/c", "lattice_lengths_A": [7.562, 5.659, 7.824], "face": "(100)", "cells_in_the_ending": 1, "outer_planes_before_relaxing": "Pb₂O₂, O₂ at 1.4 Å, Pb₂O₂ at 2.2 Å", "on_the_relaxed_bare_face": "each element's outermost atom lies at a depth of 0.0 Å for Pb and 0.1 Å for O", "note": "The lattice lengths are the unstrained crystal's, and the bare levels the strained film's.", "hse06_gap_eV": 1.99, "r2scan_rvv10_gap_without_spin_orbit_coupling_eV": 1.41, "spin_orbit_coupling_included": true, "bare_ionisation_energy_eV": 6.09, "bare_electron_affinity_eV": 4.1}, "fit": "1 cell of Pb₂O₃(100) on 1 of YScO₃(001), with [010] along [100], in 45.1 Å² and 150 atoms; the film is strained by +1.0% and +0.8% in the plane and −0.6% along its normal", "values": {"valence_offset_eV": 0.55, "conduction_offset_eV": -3.77, "work_of_separation_J_per_m2": 1.11, "shortest_distance_across_A": 2.21, "interface_dipole_eV": -0.09, "alignment": "straddling (type I), with the lower conduction edge in Pb₂O₃ and the higher valence edge in Pb₂O₃"}, "standard_errors": {}, "definitions": {"valence_offset_eV": "The film's valence edge less the substrate's.", "conduction_offset_eV": "The film's conduction edge less the substrate's.", "work_of_separation_J_per_m2": "The energy to part the interface into two relaxed slabs, with the film still strained.", "shortest_distance_across_A": "The shortest distance between an atom of the substrate and one of the film.", "interface_dipole_eV": "How far joining raises the film's levels against the substrate's, from where a common vacuum level puts them."}, "search": ["the learned potential PET-MAD, with D3's dispersion, relaxed 32 placings, and has a work of separation of 1.26 J/m² for this one", "YScO₃ ends, before relaxing and in one cell of its face, in O₂, O at 0.3 Å, Y₂Sc₂ at 1.0 Å, O at 1.7 Å", "Pb₂O₃ ends, before relaxing and in one cell of its face, in Pb₂O₂, O₂ at 1.4 Å, Pb₂O₂ at 2.2 Å"], "other_endings": [], "bonding": "shortest distance across 2.21 Å (O–Y, the film's atom first); contacts within 1.17 times their covalent radii and 0.7 Å of both atoms' shortest: O–Y 4.4 per nm² at 2.21–2.46 Å, Pb–Sc 2.2 per nm² at 3.20 Å", "structure": {"cell_A": [[5.715, 0.0, 0.0], [0.0, 7.888, 0.0], [0.0, 0.0, 60.48]], "symbols": "O O O Y Sc Sc Y O O O O O O Y Sc Sc Y O O O O O O Y Sc Sc Y O O O O O O Y Sc Sc Y O O O O O O Y Sc Sc Y O O O O O O Y Sc Sc Y O O O O O O Y Sc Sc Y O O O Pb Pb O O O O Pb Pb O O O O Pb Pb O O O O Pb Pb Pb Pb O O O O Pb Pb O O O O Pb Pb O O O O Pb Pb Pb Pb O O O O Pb Pb O O O O Pb Pb O O O O Pb Pb Pb Pb O O O O Pb Pb O O O O Pb Pb O O O O Pb Pb", "substrate_atoms": 70, "positions_from_the_learned_potential_A": [[2.09, 3.76, 7.46], [2.09, 0.18, 7.46], [0.33, 5.92, 7.73], [3.08, 1.97, 8.2], [0.22, 7.85, 8.25], [0.22, 3.98, 8.24], [2.61, 5.92, 8.23], [5.35, 1.97, 8.49], [4.06, 4.49, 9.31], [4.07, 7.34, 9.32], [1.08, 4.36, 10.01], [1.09, 7.46, 10.01], [2.53, 1.97, 10.27], [5.36, 5.91, 10.78], [2.9, 7.87, 10.95], [2.9, 3.96, 10.95], [0.38, 1.97, 11.06], [3.2, 5.92, 11.65], [4.61, 3.38, 11.99], [4.61, 0.57, 11.99], [1.76, 3.41, 12.62], [1.76, 0.53, 12.62], [0.33, 5.92, 12.95], [3.22, 1.97, 13.55], [0.0, 0.0, 13.65], [0.0, 3.94, 13.65], [2.49, 5.92, 13.75], [5.39, 1.97, 14.35], [3.96, 4.48, 14.67], [3.96, 7.36, 14.67], [1.1, 4.48, 15.33], [1.1, 7.36, 15.33], [2.53, 1.97, 15.65], [5.35, 5.92, 16.25], [2.86, 0.0, 16.36], [2.86, 3.94, 16.36], [0.36, 1.97, 16.46], [3.18, 5.92, 17.06], [4.61, 3.41, 17.38], [4.61, 0.53, 17.38], [1.76, 3.41, 18.04], [1.76, 0.53, 18.04], [0.33, 5.92, 18.36], [3.22, 1.97, 18.96], [0.0, 0.0, 19.06], [0.0, 3.94, 19.06], [2.49, 5.92, 19.17], [5.39, 1.97, 19.77], [3.96, 4.48, 20.09], [3.96, 7.36, 20.09], [1.16, 4.51, 20.68], [1.15, 7.34, 20.71], [2.55, 1.96, 21.08], [5.33, 5.91, 21.63], [2.86, 7.87, 21.83], [2.84, 3.95, 21.83], [0.42, 1.95, 21.85], [3.17, 5.91, 22.52], [4.77, 3.61, 22.48], [4.8, 0.29, 22.52], [1.68, 3.32, 23.45], [1.79, 0.47, 23.59], [0.35, 5.89, 23.94], [2.94, 2.03, 24.88], [5.54, 7.88, 24.29], [5.5, 3.91, 24.24], [2.54, 6.03, 24.73], [5.25, 1.98, 24.84], [3.71, 4.23, 25.17], [3.89, 7.6, 25.36], [2.18, 7.83, 53.02], [2.17, 3.89, 53.02], [0.19, 6.96, 52.92], [4.15, 3.01, 52.92], [3.02, 5.78, 51.83], [1.34, 1.84, 51.84], [5.03, 2.57, 51.13], [5.04, 6.52, 51.13], [0.46, 4.54, 50.97], [3.89, 0.6, 50.96], [1.13, 7.23, 49.94], [3.22, 3.29, 49.93], [2.15, 1.34, 49.83], [2.2, 5.28, 49.83], [4.16, 6.04, 49.2], [0.18, 2.09, 49.2], [1.47, 4.92, 47.89], [2.88, 0.97, 47.89], [4.98, 4.27, 47.75], [5.07, 0.33, 47.75], [2.22, 2.6, 46.23], [2.13, 6.54, 46.22], [0.03, 1.95, 46.09], [4.32, 5.89, 46.09], [3.09, 0.83, 44.86], [1.25, 4.77, 44.86], [5.05, 5.59, 44.13], [5.01, 1.64, 44.13], [0.35, 7.56, 43.98], [4.0, 3.62, 43.97], [1.14, 2.29, 43.08], [3.21, 6.23, 43.08], [2.15, 4.27, 42.93], [2.2, 0.32, 42.93], [4.11, 1.14, 42.2], [0.23, 5.09, 42.2], [1.47, 0.01, 40.97], [2.88, 3.95, 40.97], [4.98, 7.26, 40.84], [5.07, 3.31, 40.83], [2.22, 5.59, 39.31], [2.13, 1.64, 39.3], [0.03, 4.94, 39.17], [4.32, 0.99, 39.17], [3.09, 3.81, 37.95], [1.25, 7.75, 37.94], [5.05, 0.68, 37.21], [5.01, 4.63, 37.21], [0.35, 2.66, 37.06], [4.0, 6.6, 37.06], [1.14, 5.27, 36.16], [3.21, 1.33, 36.16], [2.15, 7.25, 36.01], [2.2, 3.31, 36.01], [4.11, 4.13, 35.28], [0.23, 0.18, 35.28], [1.47, 3.0, 34.06], [2.88, 6.94, 34.05], [4.98, 2.35, 33.92], [5.07, 6.3, 33.92], [2.22, 0.68, 32.39], [2.13, 4.62, 32.39], [0.03, 0.03, 32.25], [4.32, 3.97, 32.25], [3.05, 6.79, 30.96], [1.27, 2.87, 30.96], [5.05, 3.66, 30.3], [4.99, 7.58, 30.34], [0.33, 5.65, 29.99], [4.03, 1.72, 29.96], [1.11, 0.41, 29.27], [3.25, 4.36, 29.14], [2.14, 2.42, 29.0], [2.16, 6.37, 28.94], [4.12, 7.13, 28.4], [0.24, 3.26, 28.33], [1.51, 6.08, 26.91], [2.83, 1.93, 27.07], [5.02, 5.21, 27.23], [5.02, 1.13, 27.28]], "relaxed_positions_A": [[2.09, 3.76, 7.46], [2.09, 0.18, 7.46], [0.33, 5.92, 7.73], [3.08, 1.97, 8.2], [0.22, 7.85, 8.25], [0.22, 3.98, 8.24], [2.61, 5.92, 8.23], [5.35, 1.97, 8.49], [4.06, 4.49, 9.31], [4.07, 7.34, 9.32], [1.08, 4.36, 10.01], [1.09, 7.46, 10.01], [2.53, 1.97, 10.27], [5.36, 5.91, 10.78], [2.9, 7.87, 10.95], [2.9, 3.96, 10.95], [0.38, 1.97, 11.06], [3.2, 5.92, 11.65], [4.61, 3.38, 11.99], [4.61, 0.57, 11.99], [1.76, 3.41, 12.62], [1.76, 0.53, 12.62], [0.33, 5.92, 12.95], [3.22, 1.97, 13.55], [0.0, 0.0, 13.65], [0.0, 3.94, 13.65], [2.49, 5.92, 13.75], [5.39, 1.97, 14.35], [3.96, 4.48, 14.67], [3.96, 7.36, 14.67], [1.1, 4.48, 15.33], [1.1, 7.36, 15.33], [2.53, 1.97, 15.65], [5.35, 5.92, 16.25], [2.86, 0.0, 16.36], [2.86, 3.94, 16.36], [0.36, 1.97, 16.46], [3.18, 5.92, 17.06], [4.61, 3.41, 17.38], [4.61, 0.53, 17.38], [1.76, 3.41, 18.04], [1.76, 0.53, 18.04], [0.33, 5.92, 18.36], [3.22, 1.97, 18.96], [0.0, 0.0, 19.06], [0.0, 3.94, 19.06], [2.49, 5.92, 19.17], [5.39, 1.97, 19.77], [3.96, 4.48, 20.09], [3.96, 7.36, 20.09], [1.16, 4.49, 20.71], [1.15, 7.36, 20.74], [2.56, 1.96, 21.11], [5.33, 5.91, 21.63], [2.87, 7.87, 21.82], [2.84, 3.95, 21.82], [0.41, 1.95, 21.82], [3.19, 5.91, 22.52], [4.77, 3.59, 22.51], [4.8, 0.3, 22.55], [1.7, 3.32, 23.47], [1.84, 0.44, 23.65], [0.37, 5.88, 23.96], [2.96, 2.05, 24.86], [5.59, 7.87, 24.29], [5.54, 3.91, 24.24], [2.57, 6.05, 24.7], [5.28, 1.97, 24.9], [3.75, 4.26, 25.19], [3.98, 7.54, 25.45], [2.16, 7.85, 52.99], [2.15, 3.91, 52.99], [0.17, 6.98, 52.88], [4.13, 3.03, 52.88], [3.0, 5.8, 51.8], [1.32, 1.86, 51.8], [5.01, 2.59, 51.1], [5.02, 6.54, 51.1], [0.44, 4.56, 50.94], [3.88, 0.62, 50.93], [1.11, 7.25, 49.9], [3.2, 3.31, 49.89], [2.13, 1.36, 49.79], [2.18, 5.3, 49.8], [4.14, 6.06, 49.16], [0.17, 2.12, 49.16], [1.45, 4.94, 47.86], [2.86, 0.99, 47.85], [4.97, 4.29, 47.72], [5.05, 0.35, 47.72], [2.2, 2.63, 46.19], [2.11, 6.56, 46.19], [0.01, 1.97, 46.05], [4.3, 5.92, 46.05], [3.07, 0.85, 44.83], [1.23, 4.79, 44.82], [5.04, 5.61, 44.09], [4.99, 1.66, 44.09], [0.33, 7.58, 43.94], [3.98, 3.64, 43.94], [1.12, 2.31, 43.04], [3.19, 6.26, 43.04], [2.13, 4.29, 42.89], [2.18, 0.35, 42.9], [4.1, 1.16, 42.16], [0.21, 5.11, 42.16], [1.45, 0.03, 40.94], [2.86, 3.98, 40.94], [4.97, 7.28, 40.8], [5.05, 3.33, 40.8], [2.2, 5.61, 39.27], [2.11, 1.66, 39.27], [0.01, 4.96, 39.13], [4.3, 1.01, 39.13], [3.07, 3.83, 37.91], [1.23, 7.77, 37.91], [5.04, 0.7, 37.17], [4.99, 4.65, 37.18], [0.33, 2.68, 37.02], [3.98, 6.62, 37.02], [1.12, 5.29, 36.13], [3.19, 1.35, 36.13], [2.13, 7.27, 35.97], [2.18, 3.33, 35.98], [4.1, 4.15, 35.25], [0.21, 0.2, 35.24], [1.45, 3.02, 34.02], [2.86, 6.96, 34.02], [4.97, 2.37, 33.88], [5.05, 6.32, 33.88], [2.2, 0.7, 32.36], [2.11, 4.64, 32.35], [0.01, 0.05, 32.21], [4.3, 3.99, 32.21], [3.03, 6.79, 30.98], [1.26, 2.88, 30.97], [5.04, 3.67, 30.27], [4.96, 7.59, 30.32], [0.33, 5.67, 30.05], [4.0, 1.73, 30.01], [1.12, 0.4, 29.3], [3.21, 4.36, 29.15], [2.12, 2.41, 28.99], [2.14, 6.35, 28.94], [4.1, 7.12, 28.41], [0.24, 3.3, 28.33], [1.49, 6.08, 26.92], [2.83, 1.92, 27.06], [4.99, 5.24, 27.18], [5.0, 1.11, 27.23]], "largest_force_eV_per_A": 0.055}, "run_times": ["structure search with the learned potential PET-MAD and D3 (150 atoms): 357 s on 16 vCPUs (AMD EPYC).", "r²SCAN+rVV10 potentials and edges of a bulk crystal in our DFT code, 2 runs (20 atoms): 13 to 25 s each on 16 vCPUs (AMD EPYC, Intel Xeon).", "HSE06 band edges of a bulk crystal in our DFT code, 2 runs (20 atoms): 13 to 14 s each on 60 vCPUs (AMD EPYC).", "r²SCAN+rVV10 relaxation of a slab in our DFT code, 3 runs (70 to 150 atoms): 71 to 403 s each on 16 vCPUs (AMD EPYC, Intel Xeon).", "r²SCAN+rVV10 single point of a slab in our DFT code, 3 runs (70 to 150 atoms): 35 to 175 s each on 16 vCPUs (AMD EPYC, Intel Xeon)."]}